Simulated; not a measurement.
{"series": "Thermal ALD on Mo(110) from MoF5", "what_changes": "the co-reactant", "about": "These values are gathered from the members' own records, and the series may have further members that aren't given here. A pair of members is compared in the methods that have both. The methods disagree on it if two put it in opposite orders, each by more than any stated margin, and it's otherwise too close to tell if one is within that margin. Signs are counted likewise. A percentage is null where the mean size is within the margin. Agreement between methods doesn't show that they're right.", "quantities": [{"quantity": "the lowest temperature at which the film grows, limited or not, in K", "methods_and_checks": ["Our own mean-field simulations of thermal ALD on one face of the film, every 25 °C from 50 to 650 °C, with rate constants from plane-wave DFT: rev-vdW-DF2's structures and vibrations, and each functional's single points. Doses are 10 Pa of the precursor for 2 s and 100 Pa of each co-reactant for 10 s. optB88-vdW is close kin to rev-vdW-DF2, and RPBE has no dispersion, which can give a molecule a false barrier to landing. The model has only the film's own surface and buries free carbon only where a quantity says so, so it can miss the decomposition that ends a real window. It assumes that by-products never return, so that an uphill cycle can run, that a dose of Si or B limits itself, and that just one layer of a compound film can react in a cycle, and mixes freely. It also assumes that H and a co-reactant's own species don't crowd the precursor's, though in DFT's layers they do. Many windows rest on that, so a note gives rev-vdW-DF2's value with shared crowding where it differs. Each cycle has its own list of steps, whose choice can change a carbon-bearing precursor's growth hundreds of times, and decide whether there is any. A full layer can jam, since a step's products need their whole size in it, which can give a false lack of growth. Growth can be very sensitive to those sizes: making one residue 7% smaller cut one cycle's a hundredfold, and giving fragments that differ only in H their own sizes, in place of one, moved some onsets by over 200 K, in several functionals alike. Growth counts as the film's where it's near its composition, the precursor doesn't go on depositing with its residues, and no one foreign solid stays favoured, with over one atom a nm² of its foreign elements on the face, through all the doses (in unlimited growth, the precursor's) of the last cycle, or of most of the last ones where they swing. One usually is after some dose, so a real film may be impure. Growth doesn't count as self-limited where a longer dose of the precursor, or of a co-reactant with Al or Zn, was found to raise the deposit steeply, to several layers. All four functionals put every checked deposition from a halide, a carbonyl or RuO4 too far uphill, by about half of its enthalpy's mean size, so a lack of growth, or etching, may be false even where they agree. This model missed our pass mark against published processes (70% of each outcome right, and temperatures within 50 K, better than guessing their median and 75% in order). So did an earlier version, whose cases guided its changes. It ran at its own doses, on flat faces, and is fitted to no case, but wasn't built blind to any. Growth counted, self-limited or not, at any temperature that the paper tried, unless one foreign solid stayed favoured. The figures are rev-vdW-DF2's. Its new cases are too few for a pass. Of 6 processes that grew the metal, it grew it in 3, but all of those are just old cases with one more dose. In 6 that grew an oxide or a nitride, it grew no metal, but nothing else either. For 7 precursors, its temperatures of decomposition were a mean 219 K from the published ones (42% of the absolute temperature; +162 K with its sign), or 120 K (23%; +40 K) if their carbon can become graphite, against 85 K for guessing their median. Many of the published ones are only upper bounds, and one is disputed. On the old cases, which are no test of the changes, it grew the metal in 19 of the 24 that did (RPBE in 4, and rev-vdW-DF2 in 2 if every adsorbate crowds every other), and wrongly in 3 of the 11 that didn't. It was off by 78 K (16%; +58 K) in 18 lowest reported temperatures of growth, against 47 K for guessing, and by 267 K (50%; +255 K) in 8 of decomposition, or 126 K (24%; +37 K) with graphite, against 86 K. Temperatures outside 50 to 650 °C count as those ends, and without graphite 9 of the 15 precursors didn't decompose below 650 °C. Most of the processes that grew the metal burn the ligands of Ru, Rh or Ir, and none confirms the model's growth from a chloride, or of a silicide or an aluminide. The model also missed our pass mark on published processes for Co, Cu, Ni, Pt, W and four nitrides, with no silicide or aluminide among them. They were listed beforehand, but the model was then changed after runs on closely related cycles, and a few weren't calculated. In rev-vdW-DF2 it grew the metal in 13 of 15 that did (7 if every adsorbate crowds every other, and 4 in RPBE), though two of those were only a Cu precursor's own decomposition. The count stayed at 13 until more of nitrogen's steps were added, which made it 14, but that came after these results had been seen, so the gain is no test. It grew the metal in just 2 of 12 more that had been set aside as poorer tests. It grew a conducting nitride in 2 of 10 that did, and only from 450 °C. Of 28 that gave an oxide, another nitride or nothing, it wrongly grew the conductor in 11 (4 with that crowding), and nothing in 14. With O₂ or O₃ as the only co-reactant, all 12 processes of Co, Cu, Ni and W really gave oxides, but it gave the metal in 7. It was off by a mean 122 K (23% of the absolute temperature; +89 K with its sign) in 11 lowest reported temperatures of growth, most of all on the nitrides, against 79 K for guessing their median. In 11 temperatures of decomposition, many only bounds and none on Cu or Ni, it was off by 264 K (51%; +264 K), or 135 K (26%; +84 K) with graphite, against 66 K. Those figures count as 650 °C the 2 that didn't grow below that, and the 7 that didn't decompose (1 with graphite)."], "members": [{"member": "(CH3)2NNH2", "note": "None up to 923 K in rev-vdW-DF2 and RPBE. MoF4 leaves as fast as its vapour pressure in the model allows at 100 °C in rev-vdW-DF2; 175 to 225 °C in r²SCAN+rVV10; 150 to 175 °C in optB88-vdW. That rate is an upper bound, and the pressure can be several powers of ten off, so any etching, onset or end of growth there is unsure. Up to 400 °C the film is etched as MoF4 in only some functionals (375 to 400 °C in RPBE), so that may be their error.", "r²SCAN+rVV10": 448.0, "optB88-vdW": 423.0}, {"member": "(CH3)3CNH2", "note": "None up to 923 K in rev-vdW-DF2 and RPBE. MoF4 leaves as fast as its vapour pressure in the model allows at 100 °C in rev-vdW-DF2; 175 to 225 °C in r²SCAN+rVV10; 150 to 175 °C in optB88-vdW. That rate is an upper bound, and the pressure can be several powers of ten off, so any etching, onset or end of growth there is unsure. Up to 400 °C the film is etched as MoF4 in only some functionals (350 to 400 °C in RPBE), so that may be their error.", "r²SCAN+rVV10": 448.0, "optB88-vdW": 423.0}, {"member": "Al(CH3)3", "note": "None up to 923 K in rev-vdW-DF2, r²SCAN+rVV10, optB88-vdW and RPBE. MoF4 leaves as fast as its vapour pressure in the model allows at 100 °C in rev-vdW-DF2; 175 to 225 °C in r²SCAN+rVV10; 150 to 175 °C in optB88-vdW. That rate is an upper bound, and the pressure can be several powers of ten off, so any etching, onset or end of growth there is unsure."}, {"member": "AlH3(N(CH3)3)", "note": "None up to 923 K in rev-vdW-DF2, r²SCAN+rVV10, optB88-vdW and RPBE. With shared crowding, 848 K. The cycles already deposit from 323 K in rev-vdW-DF2 (solid AlF3), 348 K in r²SCAN+rVV10 (solid AlF3) and 323 K in optB88-vdW (solid AlF3), and only the favouring of that solid keeps this from counting. How much of it would form wasn't calculated. No calculated solid limits how fast AlHF2 can leave, so that volatility is assumed. AlF or AlF3 or MoF4 leaves as fast as its vapour pressure in the model allows at 100 and 275 to 500 °C in rev-vdW-DF2; 175 to 225 and 425 to 650 °C in r²SCAN+rVV10; 150 to 175, 250 to 375 and 425 to 550 °C in optB88-vdW; 175 to 225 °C in RPBE. That rate is an upper bound, and the pressure can be several powers of ten off, so any etching, onset or end of growth there is unsure. At 50 and 275 to 300 °C in rev-vdW-DF2; 150 °C in r²SCAN+rVV10; 275 °C in optB88-vdW; 200 °C in RPBE the cycles don't settle, but swing, and their mean is given. Such swings need the model's uniform layer, and may not be real."}, {"member": "B2H6", "note": "With shared crowding, 648 K. The cycles already deposit from 423 K in rev-vdW-DF2 (solid MoB), 448 K in r²SCAN+rVV10 (solid MoB) and 398 K in optB88-vdW (solid MoB2), and only the favouring of that solid keeps this from counting. How much of it would form wasn't calculated. At 325 °C rev-vdW-DF2 favours solid B after B2H6, by 2.30 eV an atom. The model keeps such atoms on top, for another dose to remove, so a real film may be less pure, or that solid. MoF4 leaves as fast as its vapour pressure in the model allows at 100 °C in rev-vdW-DF2; 175 to 275 °C in r²SCAN+rVV10; 150 to 225 °C in optB88-vdW. That rate is an upper bound, and the pressure can be several powers of ten off, so any etching, onset or end of growth there is unsure. Growth counts as self-limited at 250 and 300 to 650 °C in r²SCAN+rVV10, though it's unlimited at a lower temperature. Only thresholds tell the two apart, so it may still rise in step with the dose. ", "rev-vdW-DF2": 523.0, "r²SCAN+rVV10": 573.0, "optB88-vdW": 523.0, "RPBE": 523.0}, {"member": "CH3CH(CH3)OH", "note": "None up to 923 K in rev-vdW-DF2 and RPBE. MoF4 leaves as fast as its vapour pressure in the model allows at 100 °C in rev-vdW-DF2; 175 to 225 °C in r²SCAN+rVV10; 150 to 175 °C in optB88-vdW. That rate is an upper bound, and the pressure can be several powers of ten off, so any etching, onset or end of growth there is unsure. Up to 400 °C the film is etched as MoF4 in only some functionals (350 to 400 °C in RPBE), so that may be their error.", "r²SCAN+rVV10": 448.0, "optB88-vdW": 423.0}, {"member": "CH3CH2I and then H2", "note": "With shared crowding, 548 K. MoF4 leaves as fast as its vapour pressure in the model allows at 100 °C in rev-vdW-DF2; 175 to 225 °C in r²SCAN+rVV10; 150 to 175 °C in optB88-vdW. That rate is an upper bound, and the pressure can be several powers of ten off, so any etching, onset or end of growth there is unsure. Growth counts as self-limited at 300 to 625 °C in r²SCAN+rVV10; 275 to 650 °C in optB88-vdW, though it's unlimited at a lower temperature. Only thresholds tell the two apart, so it may still rise in step with the dose. Up to 400 °C the film is etched as MoF4 in only some functionals (400 °C in RPBE), so that may be their error.", "rev-vdW-DF2": 523.0, "r²SCAN+rVV10": 448.0, "optB88-vdW": 423.0, "RPBE": 523.0}, {"member": "CH3CH2OH", "note": "None up to 923 K in rev-vdW-DF2, r²SCAN+rVV10, optB88-vdW and RPBE. The cycles already deposit from 448 K in r²SCAN+rVV10 (solid C), and only the favouring of that solid keeps this from counting. How much of it would form wasn't calculated. MoF4 leaves as fast as its vapour pressure in the model allows at 100 °C in rev-vdW-DF2; 175 to 225 °C in r²SCAN+rVV10; 150 to 175 °C in optB88-vdW. That rate is an upper bound, and the pressure can be several powers of ten off, so any etching, onset or end of growth there is unsure. Up to 400 °C the film is etched as MoF4 in only some functionals (350 to 400 °C in RPBE), so that may be their error."}, {"member": "CH3OH", "note": "None up to 923 K in rev-vdW-DF2 and RPBE. The cycles already deposit from 848 K in rev-vdW-DF2 (solid C), and only the favouring of that solid keeps this from counting. How much of it would form wasn't calculated. MoF4 leaves as fast as its vapour pressure in the model allows at 100 °C in rev-vdW-DF2; 175 to 225 °C in r²SCAN+rVV10; 150 to 175 °C in optB88-vdW. That rate is an upper bound, and the pressure can be several powers of ten off, so any etching, onset or end of growth there is unsure. Growth counts as self-limited at 600 to 650 °C in r²SCAN+rVV10; 575 to 650 °C in optB88-vdW, though it's unlimited at a lower temperature. Only thresholds tell the two apart, so it may still rise in step with the dose. Up to 400 °C the film is etched as MoF4 in only some functionals (350 to 400 °C in RPBE), so that may be their error.", "r²SCAN+rVV10": 448.0, "optB88-vdW": 423.0}, {"member": "H2", "note": "With shared crowding, 548 K. MoF4 leaves as fast as its vapour pressure in the model allows at 100 °C in rev-vdW-DF2; 175 to 225 °C in r²SCAN+rVV10; 150 to 175 °C in optB88-vdW. That rate is an upper bound, and the pressure can be several powers of ten off, so any etching, onset or end of growth there is unsure. Growth counts as self-limited at 300 to 650 °C in r²SCAN+rVV10; 275 to 650 °C in optB88-vdW, though it's unlimited at a lower temperature. Only thresholds tell the two apart, so it may still rise in step with the dose. ", "rev-vdW-DF2": 523.0, "r²SCAN+rVV10": 448.0, "optB88-vdW": 423.0, "RPBE": 523.0}, {"member": "H2O", "note": "None up to 923 K in rev-vdW-DF2, r²SCAN+rVV10, optB88-vdW and RPBE. MoF4 leaves as fast as its vapour pressure in the model allows at 100 °C in rev-vdW-DF2; 175 to 225 °C in r²SCAN+rVV10; 150 to 175 °C in optB88-vdW. That rate is an upper bound, and the pressure can be several powers of ten off, so any etching, onset or end of growth there is unsure. Up to 400 °C the film is etched as MoF4 in only some functionals (325 °C in RPBE), so that may be their error. Near or below the simulated amounts of O*, DFT's layers rebuild the face or react, so their saturation is unsure, and a real face may go on reacting."}, {"member": "HCHO", "note": "None up to 923 K in rev-vdW-DF2, r²SCAN+rVV10, optB88-vdW and RPBE. In rev-vdW-DF2 and r²SCAN+rVV10 the equations couldn't be integrated at some temperatures up to 400 °C, which count as giving no growth. MoF4 leaves as fast as its vapour pressure in the model allows at 100 °C in rev-vdW-DF2; 175 to 225 °C in r²SCAN+rVV10; 150 to 175 °C in optB88-vdW. That rate is an upper bound, and the pressure can be several powers of ten off, so any etching, onset or end of growth there is unsure. Near or below the simulated amounts of C* and O*, DFT's layers rebuild the face or react, so their saturation is unsure, and a real face may go on reacting."}, {"member": "HCOOH", "note": "None up to 923 K in RPBE. Perhaps lower in rev-vdW-DF2 and optB88-vdW. With shared crowding, none. The cycles already deposit from 323 K in r²SCAN+rVV10 (solid C), and only the favouring of that solid keeps this from counting. How much of it would form wasn't calculated. MoF4 leaves as fast as its vapour pressure in the model allows at 100 °C in rev-vdW-DF2; 175 to 225 °C in r²SCAN+rVV10; 150 to 175 °C in optB88-vdW. That rate is an upper bound, and the pressure can be several powers of ten off, so any etching, onset or end of growth there is unsure. Near or below the simulated amounts of O*, DFT's layers rebuild the face or react, so their saturation is unsure, and a real face may go on reacting.", "rev-vdW-DF2": 323.0, "r²SCAN+rVV10": 348.0, "optB88-vdW": 323.0}, {"member": "HI and then H2", "note": "With shared crowding, 823 K. The cycles already deposit from 448 K in r²SCAN+rVV10 (solid MoI2) and 423 K in optB88-vdW (solid MoI2), and only the favouring of that solid keeps this from counting. How much of it would form wasn't calculated. MoF4 leaves as fast as its vapour pressure in the model allows at 100 °C in rev-vdW-DF2; 175 to 225 °C in r²SCAN+rVV10; 150 to 175 °C in optB88-vdW. That rate is an upper bound, and the pressure can be several powers of ten off, so any etching, onset or end of growth there is unsure. Growth counts as self-limited at 300 to 650 °C in r²SCAN+rVV10; 275 to 650 °C in optB88-vdW, though it's unlimited at a lower temperature. Only thresholds tell the two apart, so it may still rise in step with the dose. ", "rev-vdW-DF2": 523.0, "r²SCAN+rVV10": 473.0, "optB88-vdW": 548.0, "RPBE": 523.0}, {"member": "N2H4", "note": "None up to 923 K in RPBE. With shared crowding, 823 K. The cycles already deposit from 723 K in rev-vdW-DF2 (solid Mo2N), 448 K in r²SCAN+rVV10 (solid MoN) and 423 K in optB88-vdW (solid MoN), and only the favouring of that solid keeps this from counting. How much of it would form wasn't calculated. MoF4 leaves as fast as its vapour pressure in the model allows at 100 °C in rev-vdW-DF2; 175 to 225 °C in r²SCAN+rVV10; 150 to 175 °C in optB88-vdW. That rate is an upper bound, and the pressure can be several powers of ten off, so any etching, onset or end of growth there is unsure. Growth counts as self-limited at 525 to 650 °C in r²SCAN+rVV10; 475 to 650 °C in optB88-vdW, though it's unlimited at a lower temperature. Only thresholds tell the two apart, so it may still rise in step with the dose. Up to 400 °C the film is etched as MoF4 in only some functionals (325 to 400 °C in RPBE), so that may be their error. Near or below the simulated amounts of NH* and N*, DFT's layers rebuild the face or react, so their saturation is unsure, and a real face may go on reacting.", "rev-vdW-DF2": 748.0, "r²SCAN+rVV10": 798.0, "optB88-vdW": 748.0}, {"member": "NH3", "note": "None up to 923 K in RPBE. With shared crowding, none. The cycles already deposit from 448 K in r²SCAN+rVV10 (solid MoN) and 423 K in optB88-vdW (solid MoN), and only the favouring of that solid keeps this from counting. How much of it would form wasn't calculated. At 475 °C rev-vdW-DF2 favours solid MoN after NH3, by 0.17 eV an atom. The model keeps such atoms on top, for another dose to remove, so a real film may be less pure, or that solid. MoF4 leaves as fast as its vapour pressure in the model allows at 100 °C in rev-vdW-DF2; 175 to 225 °C in r²SCAN+rVV10; 150 to 175 °C in optB88-vdW. That rate is an upper bound, and the pressure can be several powers of ten off, so any etching, onset or end of growth there is unsure. Growth counts as self-limited at 525 to 650 °C in r²SCAN+rVV10; 500 to 650 °C in optB88-vdW, though it's unlimited at a lower temperature. Only thresholds tell the two apart, so it may still rise in step with the dose. Up to 400 °C the film is etched as MoF4 in only some functionals (325 to 400 °C in RPBE), so that may be their error.", "rev-vdW-DF2": 748.0, "r²SCAN+rVV10": 798.0, "optB88-vdW": 773.0}, {"member": "NH3 and then H2", "note": "With shared crowding, 548 K. The cycles already deposit from 523 K in rev-vdW-DF2 (solid MoN), 448 K in r²SCAN+rVV10 (solid MoN) and 423 K in optB88-vdW (solid MoN), and only the favouring of that solid keeps this from counting. How much of it would form wasn't calculated. MoF4 leaves as fast as its vapour pressure in the model allows at 100 °C in rev-vdW-DF2; 175 to 225 °C in r²SCAN+rVV10; 150 to 175 °C in optB88-vdW. That rate is an upper bound, and the pressure can be several powers of ten off, so any etching, onset or end of growth there is unsure. Growth counts as self-limited at 300 to 650 °C in r²SCAN+rVV10; 275 to 650 °C in optB88-vdW, though it's unlimited at a lower temperature. Only thresholds tell the two apart, so it may still rise in step with the dose. ", "rev-vdW-DF2": 723.0, "r²SCAN+rVV10": 748.0, "optB88-vdW": 723.0, "RPBE": 523.0}, {"member": "Si2H6", "note": "With shared crowding, 423 K. The cycles already deposit from 323 K in rev-vdW-DF2 (solid Mo3Si), 323 K in r²SCAN+rVV10 (solid Mo3Si) and 323 K in optB88-vdW (solid Mo3Si), and only the favouring of that solid keeps this from counting. How much of it would form wasn't calculated. At 250 °C rev-vdW-DF2 favours solid MoSi2 after Si2H6, by 0.51 eV an atom. The model keeps such atoms on top, for another dose to remove, so a real film may be less pure, or that solid. MoF4 leaves as fast as its vapour pressure in the model allows at 100 to 150 °C in rev-vdW-DF2; 175 to 250 °C in r²SCAN+rVV10; 150 to 200 °C in optB88-vdW. That rate is an upper bound, and the pressure can be several powers of ten off, so any etching, onset or end of growth there is unsure.", "rev-vdW-DF2": 348.0, "r²SCAN+rVV10": 373.0, "optB88-vdW": 348.0, "RPBE": 423.0}, {"member": "SiH(CH3)3", "note": "None up to 923 K in rev-vdW-DF2, r²SCAN+rVV10, optB88-vdW and RPBE. The cycles already deposit from 323 K in r²SCAN+rVV10 (solid C), and only the favouring of that solid keeps this from counting. How much of it would form wasn't calculated. MoF4 leaves as fast as its vapour pressure in the model allows at 100 °C in rev-vdW-DF2; 175 to 225 °C in r²SCAN+rVV10; 150 to 175 °C in optB88-vdW. That rate is an upper bound, and the pressure can be several powers of ten off, so any etching, onset or end of growth there is unsure."}, {"member": "SiH4", "note": "With shared crowding, none. The cycles already deposit from 323 K in rev-vdW-DF2 (solid MoSi2), 323 K in r²SCAN+rVV10 (solid MoSi2) and 323 K in optB88-vdW (solid MoSi2), and only the favouring of that solid keeps this from counting. How much of it would form wasn't calculated. At 250 °C rev-vdW-DF2 favours solid Si after SiH4, by 2.54 eV an atom. The model keeps such atoms on top, for another dose to remove, so a real film may be less pure, or that solid. MoF4 leaves as fast as its vapour pressure in the model allows at 100 to 150 °C in rev-vdW-DF2; 175 to 250 °C in r²SCAN+rVV10; 150 to 200 °C in optB88-vdW. That rate is an upper bound, and the pressure can be several powers of ten off, so any etching, onset or end of growth there is unsure.", "rev-vdW-DF2": 348.0, "r²SCAN+rVV10": 398.0, "optB88-vdW": 348.0, "RPBE": 423.0}, {"member": "Zn(C2H5)2", "note": "None up to 923 K in rev-vdW-DF2, r²SCAN+rVV10, optB88-vdW and RPBE. MoF4 or Zn leaves as fast as its vapour pressure in the model allows at 100 °C in rev-vdW-DF2; 175 to 225 °C in r²SCAN+rVV10; 150 to 175 °C in optB88-vdW. That rate is an upper bound, and the pressure can be several powers of ten off, so any etching, onset or end of growth there is unsure."}, {"member": "chd", "note": "None up to 923 K in rev-vdW-DF2 and RPBE. MoF4 leaves as fast as its vapour pressure in the model allows at 100 °C in rev-vdW-DF2; 175 to 225 °C in r²SCAN+rVV10; 150 to 175 °C in optB88-vdW. That rate is an upper bound, and the pressure can be several powers of ten off, so any etching, onset or end of growth there is unsure. Up to 400 °C the film is etched as MoF4 in only some functionals (400 °C in RPBE), so that may be their error.", "r²SCAN+rVV10": 448.0, "optB88-vdW": 423.0}], "agreement": {"margin": 25.0, "all methods but RPBE": {"on_each_member's_sign": {"agree": 15, "disagree": 0}, "on_each_pair's_order": {"agree": 68, "disagree": 0, "too_close_to_tell": 37}}, "all methods": {"on_each_member's_sign": {"agree": 15, "disagree": 0}, "on_each_pair's_order": {"agree": 64, "disagree": 0, "too_close_to_tell": 41}}, "optB88-vdW against r²SCAN+rVV10": {"on_each_member's_sign": {"agree": 15, "disagree": 0}, "on_each_pair's_order": {"agree": 71, "disagree": 0, "too_close_to_tell": 34}, "mean_difference": -23.3, "mean_absolute_difference_as_percent_of_the_mean_size": 6.5, "mean_absolute_difference_in_changes_between_members_as_percent_of_their_mean_size": 14.3}, "rev-vdW-DF2 against r²SCAN+rVV10": {"on_each_member's_sign": {"agree": 10, "disagree": 0}, "on_each_pair's_order": {"agree": 33, "disagree": 0, "too_close_to_tell": 12}, "mean_difference": -7.5, "mean_absolute_difference_as_percent_of_the_mean_size": 8.8, "mean_absolute_difference_in_changes_between_members_as_percent_of_their_mean_size": 28.1}, "RPBE against r²SCAN+rVV10": {"on_each_member's_sign": {"agree": 7, "disagree": 0}, "on_each_pair's_order": {"agree": 10, "disagree": 0, "too_close_to_tell": 11}, "mean_difference": 0.0, "mean_absolute_difference_as_percent_of_the_mean_size": 15.9, "mean_absolute_difference_in_changes_between_members_as_percent_of_their_mean_size": 78.3}}}, {"quantity": "the width of the film's window of self-limited growth up to 400 °C, in K (25 for each temperature in it)", "methods_and_checks": ["Our own mean-field simulations of thermal ALD on one face of the film, every 25 °C from 50 to 650 °C, with rate constants from plane-wave DFT: rev-vdW-DF2's structures and vibrations, and each functional's single points. Doses are 10 Pa of the precursor for 2 s and 100 Pa of each co-reactant for 10 s. optB88-vdW is close kin to rev-vdW-DF2, and RPBE has no dispersion, which can give a molecule a false barrier to landing. The model has only the film's own surface and buries free carbon only where a quantity says so, so it can miss the decomposition that ends a real window. It assumes that by-products never return, so that an uphill cycle can run, that a dose of Si or B limits itself, and that just one layer of a compound film can react in a cycle, and mixes freely. It also assumes that H and a co-reactant's own species don't crowd the precursor's, though in DFT's layers they do. Many windows rest on that, so a note gives rev-vdW-DF2's value with shared crowding where it differs. Each cycle has its own list of steps, whose choice can change a carbon-bearing precursor's growth hundreds of times, and decide whether there is any. A full layer can jam, since a step's products need their whole size in it, which can give a false lack of growth. Growth can be very sensitive to those sizes: making one residue 7% smaller cut one cycle's a hundredfold, and giving fragments that differ only in H their own sizes, in place of one, moved some onsets by over 200 K, in several functionals alike. Growth counts as the film's where it's near its composition, the precursor doesn't go on depositing with its residues, and no one foreign solid stays favoured, with over one atom a nm² of its foreign elements on the face, through all the doses (in unlimited growth, the precursor's) of the last cycle, or of most of the last ones where they swing. One usually is after some dose, so a real film may be impure. Growth doesn't count as self-limited where a longer dose of the precursor, or of a co-reactant with Al or Zn, was found to raise the deposit steeply, to several layers. All four functionals put every checked deposition from a halide, a carbonyl or RuO4 too far uphill, by about half of its enthalpy's mean size, so a lack of growth, or etching, may be false even where they agree. This model missed our pass mark against published processes (70% of each outcome right, and temperatures within 50 K, better than guessing their median and 75% in order). So did an earlier version, whose cases guided its changes. It ran at its own doses, on flat faces, and is fitted to no case, but wasn't built blind to any. Growth counted, self-limited or not, at any temperature that the paper tried, unless one foreign solid stayed favoured. The figures are rev-vdW-DF2's. Its new cases are too few for a pass. Of 6 processes that grew the metal, it grew it in 3, but all of those are just old cases with one more dose. In 6 that grew an oxide or a nitride, it grew no metal, but nothing else either. For 7 precursors, its temperatures of decomposition were a mean 219 K from the published ones (42% of the absolute temperature; +162 K with its sign), or 120 K (23%; +40 K) if their carbon can become graphite, against 85 K for guessing their median. Many of the published ones are only upper bounds, and one is disputed. On the old cases, which are no test of the changes, it grew the metal in 19 of the 24 that did (RPBE in 4, and rev-vdW-DF2 in 2 if every adsorbate crowds every other), and wrongly in 3 of the 11 that didn't. It was off by 78 K (16%; +58 K) in 18 lowest reported temperatures of growth, against 47 K for guessing, and by 267 K (50%; +255 K) in 8 of decomposition, or 126 K (24%; +37 K) with graphite, against 86 K. Temperatures outside 50 to 650 °C count as those ends, and without graphite 9 of the 15 precursors didn't decompose below 650 °C. Most of the processes that grew the metal burn the ligands of Ru, Rh or Ir, and none confirms the model's growth from a chloride, or of a silicide or an aluminide. The model also missed our pass mark on published processes for Co, Cu, Ni, Pt, W and four nitrides, with no silicide or aluminide among them. They were listed beforehand, but the model was then changed after runs on closely related cycles, and a few weren't calculated. In rev-vdW-DF2 it grew the metal in 13 of 15 that did (7 if every adsorbate crowds every other, and 4 in RPBE), though two of those were only a Cu precursor's own decomposition. The count stayed at 13 until more of nitrogen's steps were added, which made it 14, but that came after these results had been seen, so the gain is no test. It grew the metal in just 2 of 12 more that had been set aside as poorer tests. It grew a conducting nitride in 2 of 10 that did, and only from 450 °C. Of 28 that gave an oxide, another nitride or nothing, it wrongly grew the conductor in 11 (4 with that crowding), and nothing in 14. With O₂ or O₃ as the only co-reactant, all 12 processes of Co, Cu, Ni and W really gave oxides, but it gave the metal in 7. It was off by a mean 122 K (23% of the absolute temperature; +89 K with its sign) in 11 lowest reported temperatures of growth, most of all on the nitrides, against 79 K for guessing their median. In 11 temperatures of decomposition, many only bounds and none on Cu or Ni, it was off by 264 K (51%; +264 K), or 135 K (26%; +84 K) with graphite, against 66 K. Those figures count as 650 °C the 2 that didn't grow below that, and the 7 that didn't decompose (1 with graphite)."], "members": [{"member": "(CH3)2NNH2", "note": "MoF4 leaves as fast as its vapour pressure in the model allows at 100 °C in rev-vdW-DF2; 175 to 225 °C in r²SCAN+rVV10; 150 to 175 °C in optB88-vdW. That rate is an upper bound, and the pressure can be several powers of ten off, so any etching, onset or end of growth there is unsure. Up to 400 °C the film is etched as MoF4 in only some functionals (375 to 400 °C in RPBE), so that may be their error.", "rev-vdW-DF2": 0.0, "r²SCAN+rVV10": 0.0, "optB88-vdW": 0.0, "RPBE": 0.0}, {"member": "(CH3)3CNH2", "note": "MoF4 leaves as fast as its vapour pressure in the model allows at 100 °C in rev-vdW-DF2; 175 to 225 °C in r²SCAN+rVV10; 150 to 175 °C in optB88-vdW. That rate is an upper bound, and the pressure can be several powers of ten off, so any etching, onset or end of growth there is unsure. Up to 400 °C the film is etched as MoF4 in only some functionals (350 to 400 °C in RPBE), so that may be their error.", "rev-vdW-DF2": 0.0, "r²SCAN+rVV10": 0.0, "optB88-vdW": 0.0, "RPBE": 0.0}, {"member": "Al(CH3)3", "note": "MoF4 leaves as fast as its vapour pressure in the model allows at 100 °C in rev-vdW-DF2; 175 to 225 °C in r²SCAN+rVV10; 150 to 175 °C in optB88-vdW. That rate is an upper bound, and the pressure can be several powers of ten off, so any etching, onset or end of growth there is unsure.", "rev-vdW-DF2": 0.0, "r²SCAN+rVV10": 0.0, "optB88-vdW": 0.0, "RPBE": 0.0}, {"member": "AlH3(N(CH3)3)", "note": "No calculated solid limits how fast AlHF2 can leave, so that volatility is assumed. AlF or AlF3 or MoF4 leaves as fast as its vapour pressure in the model allows at 100 and 275 to 500 °C in rev-vdW-DF2; 175 to 225 and 425 to 650 °C in r²SCAN+rVV10; 150 to 175, 250 to 375 and 425 to 550 °C in optB88-vdW; 175 to 225 °C in RPBE. That rate is an upper bound, and the pressure can be several powers of ten off, so any etching, onset or end of growth there is unsure. At 50 and 275 to 300 °C in rev-vdW-DF2; 150 °C in r²SCAN+rVV10; 275 °C in optB88-vdW; 200 °C in RPBE the cycles don't settle, but swing, and their mean is given. Such swings need the model's uniform layer, and may not be real.", "rev-vdW-DF2": 0.0, "r²SCAN+rVV10": 0.0, "optB88-vdW": 0.0, "RPBE": 0.0}, {"member": "B2H6", "note": "With shared crowding, 50 K. At 325 °C rev-vdW-DF2 favours solid B after B2H6, by 2.30 eV an atom. The model keeps such atoms on top, for another dose to remove, so a real film may be less pure, or that solid. MoF4 leaves as fast as its vapour pressure in the model allows at 100 °C in rev-vdW-DF2; 175 to 275 °C in r²SCAN+rVV10; 150 to 225 °C in optB88-vdW. That rate is an upper bound, and the pressure can be several powers of ten off, so any etching, onset or end of growth there is unsure. Growth counts as self-limited at 250 and 300 to 650 °C in r²SCAN+rVV10, though it's unlimited at a lower temperature. Only thresholds tell the two apart, so it may still rise in step with the dose. ", "rev-vdW-DF2": 175.0, "r²SCAN+rVV10": 125.0, "optB88-vdW": 175.0, "RPBE": 175.0}, {"member": "CH3CH(CH3)OH", "note": "MoF4 leaves as fast as its vapour pressure in the model allows at 100 °C in rev-vdW-DF2; 175 to 225 °C in r²SCAN+rVV10; 150 to 175 °C in optB88-vdW. That rate is an upper bound, and the pressure can be several powers of ten off, so any etching, onset or end of growth there is unsure. Up to 400 °C the film is etched as MoF4 in only some functionals (350 to 400 °C in RPBE), so that may be their error.", "rev-vdW-DF2": 0.0, "r²SCAN+rVV10": 0.0, "optB88-vdW": 0.0, "RPBE": 0.0}, {"member": "CH3CH2I and then H2", "note": "MoF4 leaves as fast as its vapour pressure in the model allows at 100 °C in rev-vdW-DF2; 175 to 225 °C in r²SCAN+rVV10; 150 to 175 °C in optB88-vdW. That rate is an upper bound, and the pressure can be several powers of ten off, so any etching, onset or end of growth there is unsure. Growth counts as self-limited at 300 to 625 °C in r²SCAN+rVV10; 275 to 650 °C in optB88-vdW, though it's unlimited at a lower temperature. Only thresholds tell the two apart, so it may still rise in step with the dose. Up to 400 °C the film is etched as MoF4 in only some functionals (400 °C in RPBE), so that may be their error.", "rev-vdW-DF2": 150.0, "r²SCAN+rVV10": 125.0, "optB88-vdW": 150.0, "RPBE": 100.0}, {"member": "CH3CH2OH", "note": "MoF4 leaves as fast as its vapour pressure in the model allows at 100 °C in rev-vdW-DF2; 175 to 225 °C in r²SCAN+rVV10; 150 to 175 °C in optB88-vdW. That rate is an upper bound, and the pressure can be several powers of ten off, so any etching, onset or end of growth there is unsure. Up to 400 °C the film is etched as MoF4 in only some functionals (350 to 400 °C in RPBE), so that may be their error.", "rev-vdW-DF2": 0.0, "r²SCAN+rVV10": 0.0, "optB88-vdW": 0.0, "RPBE": 0.0}, {"member": "CH3OH", "note": "MoF4 leaves as fast as its vapour pressure in the model allows at 100 °C in rev-vdW-DF2; 175 to 225 °C in r²SCAN+rVV10; 150 to 175 °C in optB88-vdW. That rate is an upper bound, and the pressure can be several powers of ten off, so any etching, onset or end of growth there is unsure. Growth counts as self-limited at 600 to 650 °C in r²SCAN+rVV10; 575 to 650 °C in optB88-vdW, though it's unlimited at a lower temperature. Only thresholds tell the two apart, so it may still rise in step with the dose. Up to 400 °C the film is etched as MoF4 in only some functionals (350 to 400 °C in RPBE), so that may be their error.", "rev-vdW-DF2": 0.0, "r²SCAN+rVV10": 0.0, "optB88-vdW": 0.0, "RPBE": 0.0}, {"member": "H2", "note": "With shared crowding, 150 K. MoF4 leaves as fast as its vapour pressure in the model allows at 100 °C in rev-vdW-DF2; 175 to 225 °C in r²SCAN+rVV10; 150 to 175 °C in optB88-vdW. That rate is an upper bound, and the pressure can be several powers of ten off, so any etching, onset or end of growth there is unsure. Growth counts as self-limited at 300 to 650 °C in r²SCAN+rVV10; 275 to 650 °C in optB88-vdW, though it's unlimited at a lower temperature. Only thresholds tell the two apart, so it may still rise in step with the dose. ", "rev-vdW-DF2": 175.0, "r²SCAN+rVV10": 125.0, "optB88-vdW": 150.0, "RPBE": 175.0}, {"member": "H2O", "note": "MoF4 leaves as fast as its vapour pressure in the model allows at 100 °C in rev-vdW-DF2; 175 to 225 °C in r²SCAN+rVV10; 150 to 175 °C in optB88-vdW. That rate is an upper bound, and the pressure can be several powers of ten off, so any etching, onset or end of growth there is unsure. Up to 400 °C the film is etched as MoF4 in only some functionals (325 °C in RPBE), so that may be their error. Near or below the simulated amounts of O*, DFT's layers rebuild the face or react, so their saturation is unsure, and a real face may go on reacting.", "rev-vdW-DF2": 0.0, "r²SCAN+rVV10": 0.0, "optB88-vdW": 0.0, "RPBE": 0.0}, {"member": "HCHO", "note": "In rev-vdW-DF2 and r²SCAN+rVV10 the equations couldn't be integrated at some temperatures up to 400 °C, which count as giving no growth. MoF4 leaves as fast as its vapour pressure in the model allows at 100 °C in rev-vdW-DF2; 175 to 225 °C in r²SCAN+rVV10; 150 to 175 °C in optB88-vdW. That rate is an upper bound, and the pressure can be several powers of ten off, so any etching, onset or end of growth there is unsure. Near or below the simulated amounts of C* and O*, DFT's layers rebuild the face or react, so their saturation is unsure, and a real face may go on reacting.", "rev-vdW-DF2": 0.0, "r²SCAN+rVV10": 0.0, "optB88-vdW": 0.0, "RPBE": 0.0}, {"member": "HCOOH", "note": "With shared crowding, 0 K. MoF4 leaves as fast as its vapour pressure in the model allows at 100 °C in rev-vdW-DF2; 175 to 225 °C in r²SCAN+rVV10; 150 to 175 °C in optB88-vdW. That rate is an upper bound, and the pressure can be several powers of ten off, so any etching, onset or end of growth there is unsure. Near or below the simulated amounts of O*, DFT's layers rebuild the face or react, so their saturation is unsure, and a real face may go on reacting.", "rev-vdW-DF2": 75.0, "r²SCAN+rVV10": 100.0, "optB88-vdW": 75.0, "RPBE": 0.0}, {"member": "HI and then H2", "note": "With shared crowding, 0 K. MoF4 leaves as fast as its vapour pressure in the model allows at 100 °C in rev-vdW-DF2; 175 to 225 °C in r²SCAN+rVV10; 150 to 175 °C in optB88-vdW. That rate is an upper bound, and the pressure can be several powers of ten off, so any etching, onset or end of growth there is unsure. Growth counts as self-limited at 300 to 650 °C in r²SCAN+rVV10; 275 to 650 °C in optB88-vdW, though it's unlimited at a lower temperature. Only thresholds tell the two apart, so it may still rise in step with the dose. ", "rev-vdW-DF2": 175.0, "r²SCAN+rVV10": 125.0, "optB88-vdW": 150.0, "RPBE": 175.0}, {"member": "N2H4", "note": "MoF4 leaves as fast as its vapour pressure in the model allows at 100 °C in rev-vdW-DF2; 175 to 225 °C in r²SCAN+rVV10; 150 to 175 °C in optB88-vdW. That rate is an upper bound, and the pressure can be several powers of ten off, so any etching, onset or end of growth there is unsure. Growth counts as self-limited at 525 to 650 °C in r²SCAN+rVV10; 475 to 650 °C in optB88-vdW, though it's unlimited at a lower temperature. Only thresholds tell the two apart, so it may still rise in step with the dose. Up to 400 °C the film is etched as MoF4 in only some functionals (325 to 400 °C in RPBE), so that may be their error. Near or below the simulated amounts of NH* and N*, DFT's layers rebuild the face or react, so their saturation is unsure, and a real face may go on reacting.", "rev-vdW-DF2": 0.0, "r²SCAN+rVV10": 0.0, "optB88-vdW": 0.0, "RPBE": 0.0}, {"member": "NH3", "note": "MoF4 leaves as fast as its vapour pressure in the model allows at 100 °C in rev-vdW-DF2; 175 to 225 °C in r²SCAN+rVV10; 150 to 175 °C in optB88-vdW. That rate is an upper bound, and the pressure can be several powers of ten off, so any etching, onset or end of growth there is unsure. Growth counts as self-limited at 525 to 650 °C in r²SCAN+rVV10; 500 to 650 °C in optB88-vdW, though it's unlimited at a lower temperature. Only thresholds tell the two apart, so it may still rise in step with the dose. Up to 400 °C the film is etched as MoF4 in only some functionals (325 to 400 °C in RPBE), so that may be their error.", "rev-vdW-DF2": 0.0, "r²SCAN+rVV10": 0.0, "optB88-vdW": 0.0, "RPBE": 0.0}, {"member": "NH3 and then H2", "note": "With shared crowding, 150 K. MoF4 leaves as fast as its vapour pressure in the model allows at 100 °C in rev-vdW-DF2; 175 to 225 °C in r²SCAN+rVV10; 150 to 175 °C in optB88-vdW. That rate is an upper bound, and the pressure can be several powers of ten off, so any etching, onset or end of growth there is unsure. Growth counts as self-limited at 300 to 650 °C in r²SCAN+rVV10; 275 to 650 °C in optB88-vdW, though it's unlimited at a lower temperature. Only thresholds tell the two apart, so it may still rise in step with the dose. ", "rev-vdW-DF2": 0.0, "r²SCAN+rVV10": 0.0, "optB88-vdW": 0.0, "RPBE": 175.0}, {"member": "Si2H6", "note": "With shared crowding, 150 K. At 250 °C rev-vdW-DF2 favours solid MoSi2 after Si2H6, by 0.51 eV an atom. The model keeps such atoms on top, for another dose to remove, so a real film may be less pure, or that solid. MoF4 leaves as fast as its vapour pressure in the model allows at 100 to 150 °C in rev-vdW-DF2; 175 to 250 °C in r²SCAN+rVV10; 150 to 200 °C in optB88-vdW. That rate is an upper bound, and the pressure can be several powers of ten off, so any etching, onset or end of growth there is unsure.", "rev-vdW-DF2": 350.0, "r²SCAN+rVV10": 325.0, "optB88-vdW": 350.0, "RPBE": 275.0}, {"member": "SiH(CH3)3", "note": "MoF4 leaves as fast as its vapour pressure in the model allows at 100 °C in rev-vdW-DF2; 175 to 225 °C in r²SCAN+rVV10; 150 to 175 °C in optB88-vdW. That rate is an upper bound, and the pressure can be several powers of ten off, so any etching, onset or end of growth there is unsure.", "rev-vdW-DF2": 0.0, "r²SCAN+rVV10": 0.0, "optB88-vdW": 0.0, "RPBE": 0.0}, {"member": "SiH4", "note": "With shared crowding, 0 K. At 250 °C rev-vdW-DF2 favours solid Si after SiH4, by 2.54 eV an atom. The model keeps such atoms on top, for another dose to remove, so a real film may be less pure, or that solid. MoF4 leaves as fast as its vapour pressure in the model allows at 100 to 150 °C in rev-vdW-DF2; 175 to 250 °C in r²SCAN+rVV10; 150 to 200 °C in optB88-vdW. That rate is an upper bound, and the pressure can be several powers of ten off, so any etching, onset or end of growth there is unsure.", "rev-vdW-DF2": 350.0, "r²SCAN+rVV10": 300.0, "optB88-vdW": 350.0, "RPBE": 275.0}, {"member": "Zn(C2H5)2", "note": "MoF4 or Zn leaves as fast as its vapour pressure in the model allows at 100 °C in rev-vdW-DF2; 175 to 225 °C in r²SCAN+rVV10; 150 to 175 °C in optB88-vdW. That rate is an upper bound, and the pressure can be several powers of ten off, so any etching, onset or end of growth there is unsure.", "rev-vdW-DF2": 0.0, "r²SCAN+rVV10": 0.0, "optB88-vdW": 0.0, "RPBE": 0.0}, {"member": "chd", "note": "MoF4 leaves as fast as its vapour pressure in the model allows at 100 °C in rev-vdW-DF2; 175 to 225 °C in r²SCAN+rVV10; 150 to 175 °C in optB88-vdW. That rate is an upper bound, and the pressure can be several powers of ten off, so any etching, onset or end of growth there is unsure. Up to 400 °C the film is etched as MoF4 in only some functionals (400 °C in RPBE), so that may be their error.", "rev-vdW-DF2": 0.0, "r²SCAN+rVV10": 0.0, "optB88-vdW": 0.0, "RPBE": 0.0}], "agreement": {"margin": 25.0, "all methods but RPBE": {"on_each_member's_sign": {"agree": 7, "disagree": 0, "too_close_to_tell": 15}, "on_each_pair's_order": {"agree": 115, "disagree": 0, "too_close_to_tell": 116}}, "all methods": {"on_each_member's_sign": {"agree": 6, "disagree": 0, "too_close_to_tell": 16}, "on_each_pair's_order": {"agree": 96, "disagree": 2, "too_close_to_tell": 133}}, "r²SCAN+rVV10 against rev-vdW-DF2": {"on_each_member's_sign": {"agree": 7, "disagree": 0, "too_close_to_tell": 15}, "on_each_pair's_order": {"agree": 115, "disagree": 0, "too_close_to_tell": 116}, "mean_difference": -10.2, "mean_absolute_difference_as_percent_of_the_mean_size": 19.0, "mean_absolute_difference_in_changes_between_members_as_percent_of_their_mean_size": 19.5}, "optB88-vdW against rev-vdW-DF2": {"on_each_member's_sign": {"agree": 7, "disagree": 0, "too_close_to_tell": 15}, "on_each_pair's_order": {"agree": 119, "disagree": 0, "too_close_to_tell": 112}, "mean_difference": -2.27, "mean_absolute_difference_as_percent_of_the_mean_size": 3.4, "mean_absolute_difference_in_changes_between_members_as_percent_of_their_mean_size": 4.1}, "RPBE against rev-vdW-DF2": {"on_each_member's_sign": {"agree": 6, "disagree": 0, "too_close_to_tell": 16}, "on_each_pair's_order": {"agree": 100, "disagree": 2, "too_close_to_tell": 129}, "mean_difference": -4.55, "mean_absolute_difference_as_percent_of_the_mean_size": 31.0, "mean_absolute_difference_in_changes_between_members_as_percent_of_their_mean_size": 36.0}}}]}